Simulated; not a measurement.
{"material": "Fm-3m HfO₂(110) on Fd-3m C(110)", "family": "junctions of semiconductors and insulators", "design": {"substrate": "C", "film": "HfO2 Fm-3m", "fit": 1}, "method": "One abrupt interface between two stoichiometric slabs in vacuum, at 0 K, with the film strained to the substrate. Indices are on the axes of each space group's standard setting. Each crystal was relaxed beforehand in r²SCAN+rVV10 in VASP. The learned potential PET-MAD ranked its faces and endings, and with D3 chose the arrangement, and but for magnetic metals and some other magnets set the film's thinning and inner displacements and each slab's far face, which DFT holds as they are. r²SCAN+rVV10 in our DFT code (PAW, 480 eV, dipole correction) relaxed up to 6 Å on each side of the interface, and the same atoms of each slab alone, for up to three pairs of endings. The values are those of the pair with the highest work of separation less the cost of its two cuts, which is the potential's less what the bare slabs gain in DFT. A bare slab of diamond, Si, Ge or SiC is then run again, as a single point, from alternating spins on its atoms that lack a fourth neighbour. If that lowers it by over 0.02 J/m², the joined cell is run from the same start. A cell that spin lowers by over 0.005 J/m², and leaves with a force of over 0.3 eV/Å, is relaxed again with it, and each cell's lowest state counts. That is done for the first pair of endings, and for any other that trails it by less than the first's bare slabs gain plus 0.15 J/m², and their ranking then counts each joined cell's gain too. Band edges are those of the unstrained bulk crystals in HSE06, plus any spin–orbit shift, lined up by the atoms' potentials in each slab's middle, and followed to the interface along any field there. The spin–orbit shifts of HfO₂ are from r²SCAN in VASP.", "check_against_measurements": {"summary": "The valence offsets were compared with published measurements on 103 pairs, whatever face was measured, and the conduction offsets on 40, many of them derived from measured gaps. They were 0.91 and 0.93 eV off (root mean square). Half of the valence offsets were within 0.38 eV, but 19 missed by over 1 eV, and the worst by 3.9 eV. Sorted afterwards, those with a face that is said to be made neutral by a partly filled plane, or with a warning of a field, did no better than predicting no change, and those with a gap of over 6 eV were about 1.2 eV off. The work and the dipole are unchecked. About a fifth of the library was added after this comparison: most of its magnets, ordered alloys and semimetals, every crystal of over 24 atoms, and those with Pr, Nd or a noble gas.", "properties": {"valence offset": {"bar": "missed, with a mean error in a change of 0.92 eV, against a bar of 0.35 and 1.76 for predicting no change", "least_change_taken_as_resolved": "0.95 eV"}, "conduction offset": {"bar": "missed, with a mean error in a change of 0.70 eV, against a bar of 0.35 and 1.42 for predicting no change", "least_change_taken_as_resolved": "0.95 eV"}}}, "known_limit": "Our DFT code often warns that a k-mesh, which is shifted off Γ, lacks the crystal's symmetry. For 107 bulk crystals with that warning, the HSE06 gaps were within 0.1 eV of VASP's. Its effect on the slabs is untested.", "warnings": ["Nothing tests how far the two crystals would react in time, or whether this interface could be grown. Other faces, endings or oxygen contents can give very different values."], "caution": "Some of these results are doubtful; see the notes after them.", "substrate": {"formula": "C", "space_group": "Fd-3m", "lattice_lengths_A": [3.559, 3.559, 3.559], "face": "(110)", "cells_in_the_ending": 1, "outer_planes_before_relaxing": "C₂, C₂ at 1.3 Å, C₂ at 2.5 Å", "hse06_gap_eV": 5.3, "r2scan_rvv10_gap_without_spin_orbit_coupling_eV": 4.34, "spin_orbit_coupling_included": false, "bare_ionisation_energy_eV": 6.66, "bare_electron_affinity_eV": 1.35}, "film": {"formula": "HfO2", "space_group": "Fm-3m", "lattice_lengths_A": [5.038, 5.038, 5.038], "face": "(110)", "cells_in_the_ending": 1, "outer_planes_before_relaxing": "HfO₂, HfO₂ at 1.8 Å", "on_the_relaxed_bare_face": "each element's outermost atom lies at a depth of 0.0 Å for O and 0.3 Å for Hf", "note": "The lattice lengths are the unstrained crystal's, and the bare levels the strained film's.", "hse06_gap_eV": 5.43, "r2scan_rvv10_gap_without_spin_orbit_coupling_eV": 4.29, "spin_orbit_coupling_included": true, "bare_ionisation_energy_eV": 6.61, "bare_electron_affinity_eV": 1.18}, "fit": "1 cell of HfO₂(110) on 2 of C(110), with [1-10] along [001], in 17.9 Å² and 81 atoms; the film is strained by −0.1% and −0.1% in the plane and +0.2% along its normal", "values": {"valence_offset_eV": -3.03, "conduction_offset_eV": -2.9, "work_of_separation_J_per_m2": 1.37, "shortest_distance_across_A": 1.46, "interface_dipole_eV": -3.08, "alignment": "staggered (type II), with the lower conduction edge in HfO₂ and the higher valence edge in C"}, "standard_errors": {}, "definitions": {"valence_offset_eV": "The film's valence edge less the substrate's.", "conduction_offset_eV": "The film's conduction edge less the substrate's.", "work_of_separation_J_per_m2": "The energy to part the interface into two relaxed slabs, with the film still strained.", "shortest_distance_across_A": "The shortest distance between an atom of the substrate and one of the film.", "interface_dipole_eV": "How far joining raises the film's levels against the substrate's, from where a common vacuum level puts them."}, "search": ["the learned potential PET-MAD, with D3's dispersion, relaxed 32 placings, and has a work of separation of 2.08 J/m² for this one", "C ends, before relaxing and in one cell of its face, in C₂, C₂ at 1.3 Å, C₂ at 2.5 Å", "HfO₂ ends, before relaxing and in one cell of its face, in HfO₂, HfO₂ at 1.8 Å", "the far face of C, away from the interface, is capped with hydrogen, which the count of atoms includes"], "other_endings": [], "bonding": "shortest distance across 1.46 Å (O–C, the film's atom first); contacts within 1.17 times their covalent radii and 0.7 Å of both atoms' shortest: O–C 5.6 per nm² at 1.46 Å, Hf–C 11.2 per nm² at 2.24–2.93 Å", "structure": {"cell_A": [[0.0, 3.559, 0.0], [-5.033, 0.0, 0.0], [0.0, 0.0, 48.0]], "symbols": "C C C C C C C C C C C C C C C C C C C C C C H H C C C C C C C C C C C C C C C C C C C C C C H H Hf O O Hf O O Hf O O Hf O O Hf O O Hf O O Hf O O Hf O O Hf O O Hf O O Hf O O", "substrate_atoms": 48, "positions_from_the_learned_potential_A": [[-1.26, 2.65, 8.01], [-2.52, 1.8, 8.01], [-2.52, 0.89, 9.24], [-1.26, 0.0, 9.24], [-1.26, 2.67, 10.5], [-2.52, 1.78, 10.5], [-2.52, 0.89, 11.75], [-1.26, 0.0, 11.75], [-1.26, 2.67, 13.01], [-2.52, 1.78, 13.01], [-2.52, 0.89, 14.27], [-1.26, 0.0, 14.27], [-1.26, 2.67, 15.52], [-2.52, 1.78, 15.52], [-2.52, 0.89, 16.78], [-1.26, 0.0, 16.78], [-1.26, 2.67, 18.03], [-2.52, 1.78, 18.03], [-2.52, 0.87, 19.31], [-1.26, 0.03, 19.31], [-1.27, 2.53, 20.36], [-2.49, 1.88, 20.41], [-1.26, 3.25, 7.1], [-2.52, 1.2, 7.1], [-3.77, 2.65, 8.01], [-0.0, 1.8, 8.01], [-0.0, 0.89, 9.24], [-3.78, 0.0, 9.24], [-3.78, 2.67, 10.5], [-5.03, 1.78, 10.5], [0.0, 0.89, 11.75], [-3.77, 0.0, 11.75], [-3.77, 2.67, 13.01], [0.0, 1.78, 13.01], [0.0, 0.89, 14.27], [-3.77, 0.0, 14.27], [-3.77, 2.67, 15.52], [0.0, 1.78, 15.52], [0.0, 0.89, 16.78], [-3.77, 0.0, 16.78], [-3.78, 2.67, 18.05], [-5.03, 1.78, 18.04], [-5.03, 0.88, 19.3], [-3.78, 0.02, 19.31], [-3.77, 2.65, 20.56], [-0.01, 1.79, 20.53], [-3.78, 3.25, 7.1], [-0.0, 1.2, 7.1], [-0.28, 1.32, 40.56], [-4.03, 3.1, 40.83], [-1.4, 3.09, 40.9], [-2.75, 3.09, 39.26], [-1.6, 1.32, 39.04], [-4.09, 1.32, 38.98], [-4.85, 1.32, 37.01], [-3.36, 3.09, 37.2], [-0.83, 3.1, 37.06], [-2.36, 3.1, 35.34], [-1.1, 1.32, 35.34], [-3.62, 1.32, 35.34], [-4.87, 1.32, 33.55], [-3.61, 3.1, 33.55], [-1.1, 3.1, 33.55], [-2.36, 3.1, 31.77], [-1.1, 1.32, 31.77], [-3.62, 1.32, 31.77], [-4.87, 1.32, 29.98], [-3.61, 3.1, 29.98], [-1.1, 3.1, 29.98], [-2.36, 3.1, 28.19], [-1.1, 1.32, 28.19], [-3.62, 1.32, 28.19], [-4.92, 1.32, 26.49], [-3.7, 3.1, 26.22], [-1.19, 3.1, 26.43], [-2.18, 3.09, 24.57], [-0.89, 1.32, 24.7], [-3.31, 1.32, 24.07], [-4.89, 1.26, 22.72], [-3.75, 3.24, 21.86], [-0.99, 3.09, 22.92]], "relaxed_positions_A": [[-1.26, 2.65, 8.01], [-2.52, 1.8, 8.01], [-2.52, 0.89, 9.24], [-1.26, 0.0, 9.24], [-1.26, 2.67, 10.5], [-2.52, 1.78, 10.5], [-2.52, 0.89, 11.75], [-1.26, 0.0, 11.75], [-1.26, 2.67, 13.01], [-2.52, 1.78, 13.01], [-2.52, 0.89, 14.27], [-1.26, 0.0, 14.27], [-1.26, 2.67, 15.52], [-2.52, 1.78, 15.52], [-2.52, 0.89, 16.78], [-1.26, 0.0, 16.78], [-1.26, 2.67, 18.03], [-2.52, 1.78, 18.03], [-2.52, 0.88, 19.31], [-1.26, 0.03, 19.3], [-1.26, 2.59, 20.41], [-2.49, 1.86, 20.44], [-1.26, 3.25, 7.1], [-2.52, 1.2, 7.1], [-3.77, 2.65, 8.01], [-0.0, 1.8, 8.01], [-0.0, 0.89, 9.24], [-3.78, 0.0, 9.24], [-3.78, 2.67, 10.5], [-5.03, 1.78, 10.5], [0.0, 0.89, 11.75], [-3.77, 0.0, 11.75], [-3.77, 2.67, 13.01], [0.0, 1.78, 13.01], [0.0, 0.89, 14.27], [-3.77, 0.0, 14.27], [-3.77, 2.67, 15.52], [0.0, 1.78, 15.52], [0.0, 0.89, 16.78], [-3.77, 0.0, 16.78], [-3.77, 2.67, 18.05], [-5.03, 1.78, 18.04], [-5.02, 0.89, 19.31], [-3.77, 0.01, 19.33], [-3.77, 2.64, 20.58], [-0.01, 1.79, 20.53], [-3.78, 3.25, 7.1], [-0.0, 1.2, 7.1], [-0.43, 1.14, 40.4], [-4.19, 2.92, 40.66], [-1.56, 2.92, 40.73], [-2.9, 2.92, 39.09], [-1.76, 1.14, 38.87], [-4.24, 1.14, 38.81], [-5.0, 1.14, 36.85], [-3.51, 2.92, 37.04], [-0.99, 2.92, 36.89], [-2.51, 2.92, 35.17], [-1.25, 1.14, 35.17], [-3.77, 1.14, 35.17], [-5.03, 1.14, 33.38], [-3.77, 2.92, 33.38], [-1.25, 2.92, 33.38], [-2.51, 2.92, 31.6], [-1.25, 1.14, 31.6], [-3.77, 1.14, 31.6], [-5.03, 1.14, 29.81], [-3.77, 2.92, 29.81], [-1.25, 2.92, 29.81], [-2.51, 2.92, 28.03], [-1.25, 1.14, 28.03], [-3.77, 1.14, 28.03], [-5.04, 1.14, 26.23], [-3.75, 2.93, 26.21], [-1.22, 2.91, 26.28], [-2.46, 2.9, 24.49], [-1.41, 1.12, 24.64], [-3.87, 1.18, 24.24], [-5.19, 1.02, 22.63], [-3.78, 3.26, 21.91], [-1.16, 2.87, 22.94]], "largest_force_eV_per_A": 0.046}, "spins_of_the_dangling_bonds": ["from a start with alternating spins, and in our DFT code's spheres, the 4 atoms with dangling bonds on C's joining face keep 0.26 µB, of both signs, when it's bare, and 0.01 to 0.24 µB, of both signs, in the joined cell", "spin on the dangling bonds of its joining face lowers C's bare slab by 0.30 J/m², once it's relaxed again", "starting the dangling bonds with spin lowers the joined cell by 0.12 J/m², once it's relaxed again"], "notes_on_the_results": {"warnings": ["Alone, the slab of C has states deep in its gap, as a face that isn't fully reconstructed does. Its bare levels, the dipole and the work may therefore be far from a real surface's, and so may the line-up where the crystals hardly bond.", "The dangling bonds' spins were started only in the collinear ways that the method names, on structures that were found without them. r²SCAN often favours magnetism too much, and the real face may have none."]}, "run_times": ["structure search with the learned potential PET-MAD and D3 (81 atoms): 261 s on 16 vCPUs (AMD EPYC).", "r²SCAN+rVV10 potentials and edges of a bulk crystal in our DFT code, 2 runs (2 to 3 atoms): 7 s each on 16 vCPUs (AMD EPYC, Intel Xeon).", "HSE06 band edges of a bulk crystal in our DFT code, 2 runs (2 to 3 atoms): 4 to 8 s each on 16 vCPUs (AMD EPYC, Intel Xeon).", "r²SCAN+rVV10 relaxation of a slab in our DFT code, 3 runs (33 to 81 atoms): 34 to 416 s each on 16 vCPUs (AMD EPYC, Intel Xeon).", "r²SCAN+rVV10 single point of a slab in our DFT code, 3 runs (33 to 81 atoms): 9 to 58 s each on 16 vCPUs (AMD EPYC).", "r²SCAN+rVV10 single point of a slab, from further starts of its spins, in our DFT code, 4 runs (48 to 81 atoms): 12 to 162 s each on 16 vCPUs (AMD EPYC, Intel Xeon).", "r²SCAN+rVV10 relaxation of a slab, from further starts of its spins, in our DFT code, 2 runs (48 to 81 atoms): 183 to 702 s each on 16 vCPUs (Intel Xeon).", "HSE06 band edges of C, at listed points and over the zone, in our DFT code (2 atoms): 6 s on 16 vCPUs (AMD EPYC).", "HSE06 band edges of HfO₂, at listed points and over the zone, in our DFT code (3 atoms): 7 s on 16 vCPUs (Intel Xeon)."]}